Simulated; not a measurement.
{"series": "Thermal ALD from MoCl4 and NH3", "what_changes": "the film or its face", "about": "These values are gathered from the members' own records, and the series may have further members that aren't given here. A pair of members is compared in the methods that have both. The methods disagree on it if two put it in opposite orders, each by more than any stated margin, and it's otherwise too close to tell if one is within that margin. Signs are counted likewise. A percentage is null where the mean size is within the margin. Agreement between methods doesn't show that they're right.", "quantities": [{"quantity": "the lowest temperature at which the film grows, limited or not, in K", "methods_and_checks": ["Our own mean-field simulations of thermal ALD on one face of the film, every 25 °C from 50 to 650 °C, with rate constants from plane-wave DFT: rev-vdW-DF2's structures and vibrations, and each functional's single points. Doses are 10 Pa of the precursor for 2 s and 100 Pa of each co-reactant for 10 s. optB88-vdW is close kin to rev-vdW-DF2, and RPBE has no dispersion, which can give a molecule a false barrier to landing. The model has only the film's own surface and buries free carbon only where a quantity says so, so it can miss the decomposition that ends a real window. It assumes that by-products never return, so that an uphill cycle can run, that a dose of Si or B limits itself, and that just one layer of a compound film can react in a cycle, and mixes freely. It also assumes that H and a co-reactant's own species don't crowd the precursor's, though in DFT's layers they do. Many windows rest on that, so a note gives rev-vdW-DF2's value with shared crowding where it differs. Each cycle has its own list of steps, whose choice can change a carbon-bearing precursor's growth hundreds of times, and decide whether there is any. A full layer can jam, since a step's products need their whole size in it, which can give a false lack of growth. Growth can be very sensitive to those sizes: making one residue 7% smaller cut one cycle's a hundredfold, and giving fragments that differ only in H their own sizes, in place of one, moved some onsets by over 200 K, in several functionals alike. Growth counts as the film's where it's near its composition, the precursor doesn't go on depositing with its residues, and no one foreign solid stays favoured, with over one atom a nm² of its foreign elements on the face, through all the doses (in unlimited growth, the precursor's) of the last cycle, or of most of the last ones where they swing. One usually is after some dose, so a real film may be impure. Growth doesn't count as self-limited where a longer dose of the precursor, or of a co-reactant with Al or Zn, was found to raise the deposit steeply, to several layers. All four functionals put every checked deposition from a halide, a carbonyl or RuO4 too far uphill, by about half of its enthalpy's mean size, so a lack of growth, or etching, may be false even where they agree. This model missed our pass mark against published processes (70% of each outcome right, and temperatures within 50 K, better than guessing their median and 75% in order). So did an earlier version, whose cases guided its changes. It ran at its own doses, on flat faces, and is fitted to no case, but wasn't built blind to any. Growth counted, self-limited or not, at any temperature that the paper tried, unless one foreign solid stayed favoured. The figures are rev-vdW-DF2's. Its new cases are too few for a pass. Of 6 processes that grew the metal, it grew it in 3, but all of those are just old cases with one more dose. In 6 that grew an oxide or a nitride, it grew no metal, but nothing else either. For 7 precursors, its temperatures of decomposition were a mean 219 K from the published ones (42% of the absolute temperature; +162 K with its sign), or 120 K (23%; +40 K) if their carbon can become graphite, against 85 K for guessing their median. Many of the published ones are only upper bounds, and one is disputed. On the old cases, which are no test of the changes, it grew the metal in 19 of the 24 that did (RPBE in 4, and rev-vdW-DF2 in 2 if every adsorbate crowds every other), and wrongly in 3 of the 11 that didn't. It was off by 78 K (16%; +58 K) in 18 lowest reported temperatures of growth, against 47 K for guessing, and by 267 K (50%; +255 K) in 8 of decomposition, or 126 K (24%; +37 K) with graphite, against 86 K. Temperatures outside 50 to 650 °C count as those ends, and without graphite 9 of the 15 precursors didn't decompose below 650 °C. Most of the processes that grew the metal burn the ligands of Ru, Rh or Ir, and none confirms the model's growth from a chloride, or of a silicide or an aluminide. The model also missed our pass mark on published processes for Co, Cu, Ni, Pt, W and four nitrides, with no silicide or aluminide among them. They were listed beforehand, but the model was then changed after runs on closely related cycles, and a few weren't calculated. In rev-vdW-DF2 it grew the metal in 13 of 15 that did (7 if every adsorbate crowds every other, and 4 in RPBE), though two of those were only a Cu precursor's own decomposition. The count stayed at 13 until more of nitrogen's steps were added, which made it 14, but that came after these results had been seen, so the gain is no test. It grew the metal in just 2 of 12 more that had been set aside as poorer tests. It grew a conducting nitride in 2 of 10 that did, and only from 450 °C. Of 28 that gave an oxide, another nitride or nothing, it wrongly grew the conductor in 11 (4 with that crowding), and nothing in 14. With O₂ or O₃ as the only co-reactant, all 12 processes of Co, Cu, Ni and W really gave oxides, but it gave the metal in 7. It was off by a mean 122 K (23% of the absolute temperature; +89 K with its sign) in 11 lowest reported temperatures of growth, most of all on the nitrides, against 79 K for guessing their median. In 11 temperatures of decomposition, many only bounds and none on Cu or Ni, it was off by 264 K (51%; +264 K), or 135 K (26%; +84 K) with graphite, against 66 K. Those figures count as 650 °C the 2 that didn't grow below that, and the 7 that didn't decompose (1 with graphite)."], "members": [{"member": "Mo(110)", "note": "None up to 923 K in r²SCAN+rVV10, optB88-vdW and RPBE. With shared crowding, none. At 550 °C rev-vdW-DF2 favours solid MoCl2 after MoCl4, by 0.05 eV an atom; and Mo2N after NH3, by 0.10 eV an atom. The model keeps such atoms on top, for another dose to remove, so a real film may be less pure, or that solid. Up to 400 °C the film is etched as MoCl3 in only some functionals (375 to 400 °C in RPBE), so that may be their error. At 375 °C that gas's vapour pressure is about 1e-4 Pa in rev-vdW-DF2, 1e-5 Pa in r²SCAN+rVV10, 1e-5 Pa in optB88-vdW and 1e8 Pa in RPBE.", "rev-vdW-DF2": 823.0}, {"member": "Mo(111)", "note": "With shared crowding, 873 K. At 350 °C rev-vdW-DF2 favours solid MoCl2 after MoCl4, by 0.15 eV an atom; and MoN after NH3, by 0.16 eV an atom. The model keeps such atoms on top, for another dose to remove, so a real film may be less pure, or that solid. Up to 400 °C the film is etched as MoCl3 in only some functionals (375 to 400 °C in RPBE), so that may be their error. At 375 °C that gas's vapour pressure is about 1e-4 Pa in rev-vdW-DF2, 1e-5 Pa in r²SCAN+rVV10, 1e-5 Pa in optB88-vdW and 1e8 Pa in RPBE. Near or below the simulated amounts of N*, DFT's layers rebuild the face or react, so their saturation is unsure, and a real face may go on reacting.", "rev-vdW-DF2": 573.0, "r²SCAN+rVV10": 623.0, "optB88-vdW": 623.0, "RPBE": 473.0}, {"member": "Mo(321)", "note": "None up to 923 K in rev-vdW-DF2, r²SCAN+rVV10, optB88-vdW and RPBE. In the model all sites are alike, and each fragment and top has the best place that was found, so on this face every site can act as the step's edge, and the terraces have no paths of their own. Up to 400 °C the film is etched as MoCl3 in only some functionals (325 to 400 °C in RPBE), so that may be their error. At 325 °C that gas's vapour pressure is about 1e-6 Pa in rev-vdW-DF2, 1e-6 Pa in r²SCAN+rVV10, 1e-7 Pa in optB88-vdW and 1e7 Pa in RPBE. Near or below the simulated amounts of N*, DFT's layers rebuild the face or react, so their saturation is unsure, and a real face may go on reacting."}, {"member": "β-Mo₂N(001)", "note": "None up to 923 K in rev-vdW-DF2, r²SCAN+rVV10, optB88-vdW and RPBE. On a nitride the model has only some of the states through which a real cycle may run, and the metal has to lose its halogens and organic ligands before it joins the film. That can decide the outcome, so a lack of growth may be false. Near or below the simulated amounts of N*, DFT's layers rebuild the face or react, so their saturation is unsure, and a real face may go on reacting."}]}, {"quantity": "the width of the film's window of self-limited growth up to 400 °C, in K (25 for each temperature in it)", "methods_and_checks": ["Our own mean-field simulations of thermal ALD on one face of the film, every 25 °C from 50 to 650 °C, with rate constants from plane-wave DFT: rev-vdW-DF2's structures and vibrations, and each functional's single points. Doses are 10 Pa of the precursor for 2 s and 100 Pa of each co-reactant for 10 s. optB88-vdW is close kin to rev-vdW-DF2, and RPBE has no dispersion, which can give a molecule a false barrier to landing. The model has only the film's own surface and buries free carbon only where a quantity says so, so it can miss the decomposition that ends a real window. It assumes that by-products never return, so that an uphill cycle can run, that a dose of Si or B limits itself, and that just one layer of a compound film can react in a cycle, and mixes freely. It also assumes that H and a co-reactant's own species don't crowd the precursor's, though in DFT's layers they do. Many windows rest on that, so a note gives rev-vdW-DF2's value with shared crowding where it differs. Each cycle has its own list of steps, whose choice can change a carbon-bearing precursor's growth hundreds of times, and decide whether there is any. A full layer can jam, since a step's products need their whole size in it, which can give a false lack of growth. Growth can be very sensitive to those sizes: making one residue 7% smaller cut one cycle's a hundredfold, and giving fragments that differ only in H their own sizes, in place of one, moved some onsets by over 200 K, in several functionals alike. Growth counts as the film's where it's near its composition, the precursor doesn't go on depositing with its residues, and no one foreign solid stays favoured, with over one atom a nm² of its foreign elements on the face, through all the doses (in unlimited growth, the precursor's) of the last cycle, or of most of the last ones where they swing. One usually is after some dose, so a real film may be impure. Growth doesn't count as self-limited where a longer dose of the precursor, or of a co-reactant with Al or Zn, was found to raise the deposit steeply, to several layers. All four functionals put every checked deposition from a halide, a carbonyl or RuO4 too far uphill, by about half of its enthalpy's mean size, so a lack of growth, or etching, may be false even where they agree. This model missed our pass mark against published processes (70% of each outcome right, and temperatures within 50 K, better than guessing their median and 75% in order). So did an earlier version, whose cases guided its changes. It ran at its own doses, on flat faces, and is fitted to no case, but wasn't built blind to any. Growth counted, self-limited or not, at any temperature that the paper tried, unless one foreign solid stayed favoured. The figures are rev-vdW-DF2's. Its new cases are too few for a pass. Of 6 processes that grew the metal, it grew it in 3, but all of those are just old cases with one more dose. In 6 that grew an oxide or a nitride, it grew no metal, but nothing else either. For 7 precursors, its temperatures of decomposition were a mean 219 K from the published ones (42% of the absolute temperature; +162 K with its sign), or 120 K (23%; +40 K) if their carbon can become graphite, against 85 K for guessing their median. Many of the published ones are only upper bounds, and one is disputed. On the old cases, which are no test of the changes, it grew the metal in 19 of the 24 that did (RPBE in 4, and rev-vdW-DF2 in 2 if every adsorbate crowds every other), and wrongly in 3 of the 11 that didn't. It was off by 78 K (16%; +58 K) in 18 lowest reported temperatures of growth, against 47 K for guessing, and by 267 K (50%; +255 K) in 8 of decomposition, or 126 K (24%; +37 K) with graphite, against 86 K. Temperatures outside 50 to 650 °C count as those ends, and without graphite 9 of the 15 precursors didn't decompose below 650 °C. Most of the processes that grew the metal burn the ligands of Ru, Rh or Ir, and none confirms the model's growth from a chloride, or of a silicide or an aluminide. The model also missed our pass mark on published processes for Co, Cu, Ni, Pt, W and four nitrides, with no silicide or aluminide among them. They were listed beforehand, but the model was then changed after runs on closely related cycles, and a few weren't calculated. In rev-vdW-DF2 it grew the metal in 13 of 15 that did (7 if every adsorbate crowds every other, and 4 in RPBE), though two of those were only a Cu precursor's own decomposition. The count stayed at 13 until more of nitrogen's steps were added, which made it 14, but that came after these results had been seen, so the gain is no test. It grew the metal in just 2 of 12 more that had been set aside as poorer tests. It grew a conducting nitride in 2 of 10 that did, and only from 450 °C. Of 28 that gave an oxide, another nitride or nothing, it wrongly grew the conductor in 11 (4 with that crowding), and nothing in 14. With O₂ or O₃ as the only co-reactant, all 12 processes of Co, Cu, Ni and W really gave oxides, but it gave the metal in 7. It was off by a mean 122 K (23% of the absolute temperature; +89 K with its sign) in 11 lowest reported temperatures of growth, most of all on the nitrides, against 79 K for guessing their median. In 11 temperatures of decomposition, many only bounds and none on Cu or Ni, it was off by 264 K (51%; +264 K), or 135 K (26%; +84 K) with graphite, against 66 K. Those figures count as 650 °C the 2 that didn't grow below that, and the 7 that didn't decompose (1 with graphite)."], "members": [{"member": "Mo(110)", "note": "Up to 400 °C the film is etched as MoCl3 in only some functionals (375 to 400 °C in RPBE), so that may be their error. At 375 °C that gas's vapour pressure is about 1e-4 Pa in rev-vdW-DF2, 1e-5 Pa in r²SCAN+rVV10, 1e-5 Pa in optB88-vdW and 1e8 Pa in RPBE.", "rev-vdW-DF2": 0.0, "r²SCAN+rVV10": 0.0, "optB88-vdW": 0.0, "RPBE": 0.0}, {"member": "Mo(111)", "note": "With shared crowding, 0 K. At 350 °C rev-vdW-DF2 favours solid MoCl2 after MoCl4, by 0.15 eV an atom; and MoN after NH3, by 0.16 eV an atom. The model keeps such atoms on top, for another dose to remove, so a real film may be less pure, or that solid. Up to 400 °C the film is etched as MoCl3 in only some functionals (375 to 400 °C in RPBE), so that may be their error. At 375 °C that gas's vapour pressure is about 1e-4 Pa in rev-vdW-DF2, 1e-5 Pa in r²SCAN+rVV10, 1e-5 Pa in optB88-vdW and 1e8 Pa in RPBE. Near or below the simulated amounts of N*, DFT's layers rebuild the face or react, so their saturation is unsure, and a real face may go on reacting.", "rev-vdW-DF2": 125.0, "r²SCAN+rVV10": 75.0, "optB88-vdW": 75.0, "RPBE": 175.0}, {"member": "Mo(321)", "note": "In the model all sites are alike, and each fragment and top has the best place that was found, so on this face every site can act as the step's edge, and the terraces have no paths of their own. Up to 400 °C the film is etched as MoCl3 in only some functionals (325 to 400 °C in RPBE), so that may be their error. At 325 °C that gas's vapour pressure is about 1e-6 Pa in rev-vdW-DF2, 1e-6 Pa in r²SCAN+rVV10, 1e-7 Pa in optB88-vdW and 1e7 Pa in RPBE. Near or below the simulated amounts of N*, DFT's layers rebuild the face or react, so their saturation is unsure, and a real face may go on reacting.", "rev-vdW-DF2": 0.0, "r²SCAN+rVV10": 0.0, "optB88-vdW": 0.0, "RPBE": 0.0}, {"member": "β-Mo₂N(001)", "note": "On a nitride the model has only some of the states through which a real cycle may run, and the metal has to lose its halogens and organic ligands before it joins the film. That can decide the outcome, so a lack of growth may be false. Near or below the simulated amounts of N*, DFT's layers rebuild the face or react, so their saturation is unsure, and a real face may go on reacting.", "rev-vdW-DF2": 0.0, "r²SCAN+rVV10": 0.0, "optB88-vdW": 0.0, "RPBE": 0.0}], "agreement": {"margin": 25.0, "all methods but RPBE": {"on_each_member's_sign": {"agree": 1, "disagree": 0, "too_close_to_tell": 3}, "on_each_pair's_order": {"agree": 3, "disagree": 0, "too_close_to_tell": 3}}, "all methods": {"on_each_member's_sign": {"agree": 1, "disagree": 0, "too_close_to_tell": 3}, "on_each_pair's_order": {"agree": 3, "disagree": 0, "too_close_to_tell": 3}}, "r²SCAN+rVV10 against rev-vdW-DF2": {"on_each_member's_sign": {"agree": 1, "disagree": 0, "too_close_to_tell": 3}, "on_each_pair's_order": {"agree": 3, "disagree": 0, "too_close_to_tell": 3}, "mean_difference": -12.5, "mean_absolute_difference_as_percent_of_the_mean_size": 40.0, "mean_absolute_difference_in_changes_between_members_as_percent_of_their_mean_size": 40.0}, "optB88-vdW against rev-vdW-DF2": {"on_each_member's_sign": {"agree": 1, "disagree": 0, "too_close_to_tell": 3}, "on_each_pair's_order": {"agree": 3, "disagree": 0, "too_close_to_tell": 3}, "mean_difference": -12.5, "mean_absolute_difference_as_percent_of_the_mean_size": 40.0, "mean_absolute_difference_in_changes_between_members_as_percent_of_their_mean_size": 40.0}, "RPBE against rev-vdW-DF2": {"on_each_member's_sign": {"agree": 1, "disagree": 0, "too_close_to_tell": 3}, "on_each_pair's_order": {"agree": 3, "disagree": 0, "too_close_to_tell": 3}, "mean_difference": 12.5, "mean_absolute_difference_as_percent_of_the_mean_size": 40.0, "mean_absolute_difference_in_changes_between_members_as_percent_of_their_mean_size": 40.0}}}]}